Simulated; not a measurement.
{"formula": "BaIrP", "space_group": "Cmce", "property": "plasma frequency and Fermi velocity", "method": {"name": "r²SCAN", "program": "The DFT code and BoltzTraP2 26.3.1", "known_error": "In our tests on 28 metals, its plasma frequencies missed the measured ones by 13% in the median and were mostly too high, most of all in the magnets Fe and FeSn, at 1.7 and 2.6 times the measured."}, "notes": ["BoltzTraP2 interpolated the bands from 310 irreducible k-points. The sums over the Fermi surface are at 300 K, without spin–orbit coupling. The plasma frequency is Drude's, unscreened. All electrons are taken to have one mean free path λ, which isn't calculated. Correlations that make electrons heavier are left out."], "values": {"plasma_frequency_eV": 1.8, "rms_fermi_velocity_1e5_m_per_s": 3.11, "resistivity_times_mean_free_path_1e-16_ohm_m2": 50.0, "lowest_plasma_frequency_eV": 1.32, "highest_plasma_frequency_eV": 2.01, "resistivity_times_mean_free_path_along_best_axis_1e-16_ohm_m2": 40.8, "resistivity_times_mean_free_path_along_worst_axis_1e-16_ohm_m2": 79.5}, "structure": {"cell": {"a": 10.009, "b": 7.709, "c": 7.709}, "sites": [["Ba", "8d", 0.1815, 0, 0], ["Ir", "8f", 0, 0.1238, 0.3764], ["P", "8f", 0, 0.171, 0.6715]], "relaxed_in": "r²SCAN", "starting_structure": "a guess, made by putting other elements into another crystal's structure, and relaxing or resizing it with learned potentials"}, "ground_state": {"method": "r²SCAN", "program": "dft", "energy_above_hull_meV_per_atom": 0, "magnetic_order": "none"}, "notes_on_the_results": {"notes": ["The plasma frequency is 2.01 eV along b, 2.00 along c and 1.32 along a, with a root mean square of 1.80. On their own k-mesh, these sums have 0.32 states per eV and atom at the Fermi level.", "The resistivity times λ is 40.8 × 10⁻¹⁶ Ω m² along c, 43.6 along b and 79.5 along a, with a harmonic mean of 50.0."]}, "run_times": {"this_property": ["r²SCAN single point with band energies, 5 runs (12 atoms, 150 k-points): from 11 s (bands at 58 k-points) to 20 s (bands at 320 k-points) on 16 vCPUs (AMD EPYC), summing to 77 s.", "BoltzTraP2, band interpolation and Boltzmann transport, 3 runs (12 atoms, 4 bands): from 3 s (58 irreducible k-points) to 3 s (310 irreducible k-points) on 4 vCPUs (AMD EPYC), summing to 9 s.", "Together these used 21 vCPU-minutes."]}}